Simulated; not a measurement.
{"reaction": "BHCl2 + BH3 → BH2Cl + BH2Cl", "what": "Exchange of ligands in the gas: Cl on B changes places with H on the B of BH3.", "about": "One reaction of two uncharged molecules in the gas. The first is a precursor for atomic layer or chemical vapour deposition, a fragment of one or the product of its earlier exchanges, and the other a co-reactant, etchant, by-product or radical that it may meet. Such reactions run where doses overlap, and are only analogues of those on a surface. The reaction was listed by rule, so the same pair may react faster in another way, and its molecules may never have been made. Each is taken as a monomer, though some, such as BH3 and many of Al's, dimerise. Formulas show which atoms are joined, and no multiple bonds.", "method": {"program": "PySCF 2.15.1, in Gaussian basis sets with density fitting. Elements beyond Kr have scalar-relativistic core potentials, and lighter ones no relativity.", "search": "The learned potential OrbMol-v2 searched each molecule's shapes, conformers and spins. It sought the path from random guesses with the bonds half made, and by drawing the free molecules together, and followed each saddle down on both sides. Isomers of one complex are taken to interconvert freely.", "structures": "The lowest few forms of each molecule and the lowest path's saddles were relaxed in ωB97X-D3(BJ), in def2-TZVP with def2-SVP on C and H. So were that path's intermediates, and the reactants' complex and the deepest one where the potential binds them by over 34 kJ/mol, in one whole spin. That functional also gave the harmonic vibrations (by finite differences), the dipoles, the Mayer bond orders and the Hirshfeld charges, whose free atoms are spherical, spin-restricted Hartree–Fock ones.", "energies": "Single points on those structures in def2-TZVPD, with no counterpoise correction. ωB97M-V is the main method, and each molecule has the spin that is lowest in it. Open shells are unrestricted, and so is a singlet saddle, pair's complex or molecule with a partly filled d shell, where ωB97X-D3(BJ) finds that lower. Those states were tested for stability only in that functional, from which the others start. The d⁰ molecules of Cr, Ru and Os were tested too, unless a doubt says otherwise, but are taken as open shells only where all four functionals prefer that by 8 kJ/mol or more, since exact exchange favours it. Other singlet molecules are restricted and untested. r²SCAN has no exact exchange, and usually puts barriers too low. Spin–orbit coupling is left out, but for the levels of free O, OH and halogen atoms, which are from separate first-order PBE0 runs in our DFT code.", "CCSD(T)": "On restricted Hartree–Fock orbitals with a frozen core, in def2-TZVPP, plus MP2's change on going to def2-QZVPP. It isn't extrapolated to a complete basis. Transition metals' outer s and p shells, and the d shells of Ga to Br and In to I, are correlated in these valence bases with no counterpoise correction, which overbinds their saddles and complexes (by up to 26 kJ/mol, or 39%, in a few tests in MP2).", "thermal_terms": "Ideal gases at 1 bar, of rigid rotors with unscaled harmonic vibrations, each in one conformer. The entropy of modes under about 100 cm⁻¹ is damped by Grimme's formula. All the methods share these terms.", "rates": "Transition-state theory from the free reactants over each saddle, with Eckart's tunnelling. That is in series with their meeting, as hard spheres 5 Å across, and with the products' parting, by detailed balance with such a meeting (or for a single product, with its falling apart at kT/h). They're forward rates, in the limit of high pressure, with any complex in a steady state. An error of 10 kJ/mol changes one eightfold at 300 °C. The shared entropies' error can be tenfold too, and isn't in the spread."}, "known_errors": ["Against measurements on small molecules, ωB97M-V missed three of our five marks. Its reaction enthalpies are off by 7 kJ/mol on average (8%) in 27 cases with no transition metal, which passed, and by 20 (24%) in 14 with one, which missed. Its 16 rates of abstraction are off threefold on average, which passed. Its 12 other rates are off twentyfold, and their changes between like cases by 106%, which missed. The worst are its only two of transition metals: Ti(NMe2)4 with NH3 is ten million times too slow, for no known reason, and Fe(CO)4 with H2, which changes spin, 20,000 times too fast. Its 20 activation energies are off by 7 kJ/mol (42%), which missed. In that order CCSD(T), which lacks that Ti case, is off by 6%, 16%, elevenfold, eightfold and 21%. Four more cases have no calculated rate. Nearly all the rates are of silanes and germanes, and none is of Mo, W, Ru, Rh or Ir, nor of an exchange between centres, a silylation, an addition to an oxo or a transfer of O.", "In 47 random cases with a rate, most of them small, a separate search from other random starts gave one over ten times higher in 1 (2%), by 300,000 times, and over ten times lower in 2.", "DFT refines only the potential's lowest saddle for a stage, unless that fails. "], "molecules": {"BHCl2": {"spin": "singlet", "reacting_bonds": ["B–Cl 1.74 Å, order 1.32"], "charges_e": ["B +0.16"], "dipole_D": 0.52, "symmetry_number": 2}, "BH3": {"spin": "singlet", "reacting_bonds": ["B–H 1.20 Å, order 0.98"], "charges_e": ["B +0.18"], "dipole_D": 0.0, "symmetry_number": 6}, "BH2Cl": {"spin": "singlet", "reacting_bonds": ["B–H 1.19 Å, order 0.97", "B–Cl 1.74 Å, order 1.32"], "charges_e": ["B +0.17"], "dipole_D": 0.64, "symmetry_number": 2}}, "reaction_enthalpy_at_298_K_kJ_mol": {"ωB97M-V": -9.3, "PW6B95-D3(BJ)": -11.0, "PBE0-D3(BJ)": -10.0, "r²SCAN-D4": -8.9, "CCSD(T)": -10.0, "range": "2.1 kJ/mol, 21% of their mean size", "signs": "agree"}, "of_which_zero_point_kJ_mol": 3.0, "reaction_entropy_at_298_K_J_mol_K": 12.4, "ωB97M-V_reaction_free_energy_at_1_bar_kJ_mol": {"100 °C": -13.8, "200 °C": -15.0, "300 °C": -16.0, "400 °C": -17.1}, "paths": [{"whole_spin": "singlet", "tries": 64, "path": "The lowest found. A lower one may exist.", "stages": [{"no_barrier": "On the potential the free reactants can fall together into the products' complex with no barrier. ωB97X-D3(BJ) single points at 19 places on that approach, from +0 to -76 kJ/mol over those molecules in their lowest spins, show none over 4 kJ/mol, though one between two of them wouldn't show, and that functional and basis tend to bind more than ωB97M-V does."}], "lowest_complexes_found": [{"what": "the reactants' complex", "enthalpy_over_the_free_reactants_at_298_K_kJ_mol": {"ωB97M-V": -95.0, "PW6B95-D3(BJ)": -106.6, "PBE0-D3(BJ)": -119.0, "r²SCAN-D4": -114.3, "range": "24.0 kJ/mol, 22% of their mean size", "signs": "agree"}, "entropy_at_298_K_J_mol_K": -156.3, "parting": ["B–Cl 1.77 Å, order 1.29", "B–H 1.30 Å, order 0.49"], "forming": ["B–H 1.35 Å, order 0.45", "B–Cl 3.06 Å, order 0.02"], "other_bonds_between_the_two": ["B–B 1.76 Å, order 0.38", "H–B 1.30 Å, order 0.49"], "charge_on_the_first_reactants_atoms_e": 0.01}, {"what": "the products' complex", "enthalpy_over_the_free_reactants_at_298_K_kJ_mol": {"ωB97M-V": -92.0, "PW6B95-D3(BJ)": -105.1, "PBE0-D3(BJ)": -116.8, "r²SCAN-D4": -111.1, "range": "24.8 kJ/mol, 23% of their mean size", "signs": "agree"}, "entropy_at_298_K_J_mol_K": -156.0, "parting": ["B–Cl 3.08 Å, order 0.00", "B–H 2.56 Å, order 0.00"], "forming": ["B–H 1.19 Å, order 1.00", "B–Cl 1.77 Å, order 1.26"], "other_bonds_between_the_two": ["B–B 1.77 Å, order 0.31", "B–H 1.33 Å, order 0.48", "H–B 1.33 Å, order 0.48"], "charge_on_the_first_reactants_atoms_e": -0.05}]}], "rates": {"no_saddle": "The methods enter only by the reaction's free energy, so their agreement says nothing of the rate's error.", "°C": [100, 200, 300, 400], "log10_rate_constant_cm3_per_molecule_and_s": {"hard spheres": [-9.2, -9.2, -9.1, -9.1]}, "ωB97M-V_log10_chance_per_collision": [0.0, 0.0, 0.0, -0.1], "ωB97M-V_limited_at_300_°C_by": "the reactants' meeting, so this is only a ceiling, and the need to line up can make the real rate far lower"}, "run_times": ["search over shapes, conformers and spins, with the learned potential OrbMol-v2, 3 runs (4 atoms): 9 to 13 s each on 4 vCPUs (AMD EPYC).", "ωB97X-D3(BJ) relaxations and vibrations, and single points in four functionals, in PySCF, 3 runs (4 atoms): 14 to 44 s each on 4 vCPUs (AMD EPYC).", "search for a reaction's path, with the learned potential OrbMol-v2 (8 atoms): 116 s on 16 vCPUs (AMD EPYC).", "ωB97X-D3(BJ) single points along a path, in PySCF (8 atoms): 62 s on 8 vCPUs (AMD EPYC).", "ωB97X-D3(BJ) relaxation of a complex, its vibrations, and single points in four functionals, in PySCF, 2 runs (8 atoms): 91 to 153 s each on 8 vCPUs (AMD EPYC).", "CCSD(T) in a triple-zeta basis, and MP2 in that and a quadruple-zeta one, in PySCF, 3 runs (4 atoms): 5 to 42 s each on 4 vCPUs (AMD EPYC)."]}